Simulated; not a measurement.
{"title": "Electromigration barriers: the Al antisite with a vacancy in CuAl2", "crystal": {"formula": "CuAl2", "structure": "θ phase", "space group": "I4/mcm (140)", "r²SCAN conventional cell's edges in Å, and its angles": [6.002, 6.002, 4.799, 90.0, 90.0, 90.0]}, "method": "Plane-wave PAW DFT in our DFT code, in a periodic cell of 96 sites, at the perfect crystal's lattice at 0 K, with no spin–orbit coupling or zero-point energy. The learned potential PET-MAD proposed the starting structures, and gives none of the values. Structures and vibrations are r²SCAN's, without spin, with 0.25 eV of Gaussian smearing and k-points about 0.26 Å⁻¹ apart. Energies are single points on an interpolated mesh that is three times as fine, extrapolated from 0.15 eV of smearing to none, each with a search for lower electronic and magnetic states at 0.37 Å⁻¹. PBEsol and RPBE take those structures, scaled to their own volumes of the crystal. The smooth cutoff's middle is 450 eV in r²SCAN and 360 eV in the others. Each energy is corrected to zero pressure, by r²SCAN's stress and bulk modulus. The vibrations of form 2, form 3, the saddle of hop 1, the saddle of hop 7 and the saddle of hop 9 were run separately, in 30 minutes on an H100, and aren't among its listed runs.", "lab_check": "This method missed its lab check. The main method differed from the measured values of 12 energies of vacancies' formation and migration by 12% on average; 5 elements' activation energies of self-diffusion by 3% on average; 5 elements' diffusion coefficients at high temperatures by a factor of 6.9 on average (all too low); 7 tracers' activation energies in compounds by 27% on average (5 too high); and 4 tracers' diffusion coefficients in compounds by a factor of 110 on average (all too low). Those are in Al, Co, Cu, Mo, MoSi2, Ni2Si, Ni3Al, NiAl, TiAl and W, and we found no firm value for Ru, Rh or Ir. Only the compounds' tracers were outside our limits. Compounds were taken as exactly stoichiometric, though a slight excess of one element can move their energies by more than these misses.", "our_tests": "In r²SCAN, in five or six crystals of high symmetry, cells of over twice the size moved 24 single defects' formation energies by 2% on average (0.13 eV at most), and 10 vacancies' barriers by 2% (0.08 eV). One of those cells' 9 searches for an interstitial missed its lowest form, by 0.2 eV. Denser k-points moved such energies by under 1% on average, and prefactors by up to threefold. A second search, on another potential, repeated 20 of 20 defects' barriers, and VASP's single points differed on 13 by under 1% on average (0.04 eV at most). A search can still miss a lower form or route. ", "about": "As this defect travels it carries 1 Al atom with it and 2 Cu atoms the other way. A migration barrier is the highest saddle of the lowest route found on which the defect advances without end, over the lowest form that has the same atoms, which needn't lie on that route. How much it carries depends on its number too, so the activation energy adds its formation energy, with atoms taken from or given to the bulk. That is an effective energy at 300 °C, with the chemical potentials that the bulk's single defects set at the exact composition. Rates are from classical harmonic transition-state theory, with the forms in equilibrium with each other, and are poor for barriers under about 0.15 eV. All methods use r²SCAN's vibrations of all the free atoms, in which any mode under 1.0 THz counts as that, but for a saddle's unstable one. Diffusion is that of a walk on the listed hops. A hop with no prefactor of its own takes that of r²SCAN's limiting one, and a form with no vibrations of its own takes the entropy of r²SCAN's lowest. The walk's count of parallel paths can be threefold off. The temperatures stand for a working chip, an accelerated test and the hottest step in making its wiring, at zero pressure. The current's force isn't calculated here. Lengths are in Å, volumes in Å³, charges in e and moments in μB. Bader charges are rough, and are left out where the program found their basins unstable.", "search": {"about": "The potential tried hops of near atoms of either element into an empty site, and of two in a chain where one alone fell back. The defect had to stay within about 5 Å across, with at most three further misplaced atoms or empty sites. It sought no saddle over 7 eV. r²SCAN screened the likely hops by single points, and refined the lowest routes by climbing-image elastic bands.", "on the potential": {"forms": 137, "elastic bands": 345}, "in r²SCAN": {"single points": 49, "relaxations": 12, "elastic bands": 11}}, "effective formation energy of its lowest form, eV": {"r²SCAN": 1.45, "PBEsol": 1.45, "RPBE": 1.3, "spread": "0.16 eV, or 11% of their mean size"}, "binding energy of form 1 against its parts far apart (Cu vacancy and Al on Cu's site), in eV, positive if bound": {"r²SCAN": 0.06, "PBEsol": 0.06, "RPBE": 0.05}, "supercell": [[0.0, 12.0034, 0.0], [-12.0034, 0.0, 0.0], [-6.0017, 6.0017, 9.5986]], "perfect crystal, in r²SCAN": {"Al": {"mean Bader charge": 1.05, "mean Bader volume": 11.2}, "Cu": {"mean Bader charge": -2.1, "mean Bader volume": 20.8}}, "forms, with energies over each method's lowest": [{"form": 1, "energy, eV": {"r²SCAN": 0.0, "PBEsol": 0.0, "RPBE": 0.0}, "in r²SCAN": {"parts": [{"part": "Cu vacancy", "neighbours": {"Cu": "2 at 2.37", "Al": "2 at 2.42, 2 at 2.49, 4 at 2.51"}, "neighbours in the perfect cell": {"Cu": "2 at 2.40", "Al": "8 at 2.56"}, "neighbours' mean Bader charges": {"Cu": -2.67, "Al": 0.8}}, {"part": "Al on Cu's site", "neighbours": {"Cu": "2 at 2.36", "Al": "6 at 2.67, 2 at 2.68"}, "Bader charge": 0.32, "Bader volume": 13.4}], "the parts' distances from each other, from an antisite's lattice site": [4.24], "structure": {"elements, in order": "Al65Cu30", "positions": [[-5.0493, 3.9524, -0.0061], [-3.8655, 11.0173, 2.4382], [-3.8691, 0.9864, -0.0409], [-5.0225, 2.1476, 2.456], [-11.0074, 3.949, 0.0111], [-9.9535, 11.0518, 2.4058], [-9.9568, 1.0286, 0.0137], [-11.0034, 2.0626, 2.3914], [-8.0534, 6.9423, 2.4102], [-6.9717, 14.0511, 4.7701], [-7.0308, 3.9552, 2.386], [-8.0528, 5.0473, 4.7942], [-5.0152, 9.867, -0.0383], [-3.9647, 5.0464, 2.4013], [-3.9573, 6.9462, -0.0066], [-5.0323, 8.0291, 2.4017], [-2.0406, 6.9409, 2.4051], [-12.9337, 14.0613, 4.8028], [-12.9393, 3.9567, 2.4091], [-14.046, 5.054, 4.818], [-11.0476, 9.9661, -0.0016], [-9.9515, 5.0054, 2.3885], [-9.9579, 6.9369, -0.0088], [-11.052, 8.0355, 2.4013], [-11.0656, 9.9538, 4.8062], [-9.9587, 5.0488, 7.2117], [-9.9558, 6.947, 4.8147], [-11.07, 8.0608, 7.2152], [-8.1583, 13.0785, 2.3939], [-6.9577, 8.051, 4.8091], [-6.9877, 9.87, 2.4402], [-8.0604, 11.0693, 4.783], [-5.049, 9.959, 4.7859], [-15.9488, 5.0541, 7.1898], [-3.9566, 6.9465, 4.8021], [-5.0474, 8.0531, 7.2044], [-2.0247, 12.9778, 2.3976], [-12.9603, 8.0398, 4.8147], [-12.9477, 9.9589, 2.4063], [-14.0457, 11.0401, 4.8043], [-14.0615, 12.9332, 7.1955], [-7.0745, 2.1571, 0.0044], [-12.9816, 9.9568, 7.2054], [-8.0643, 5.0006, 0.0081], [-11.0376, 3.9643, 4.8053], [-9.9538, 11.0655, 7.1923], [-9.9562, 12.9813, 4.7923], [-11.0394, 14.0454, 7.1941], [-8.04, 12.96, 7.1833], [-0.9407, 2.0514, -0.0102], [-6.947, 9.9556, 7.1843], [-2.0345, 5.0509, -0.0014], [-5.0548, 3.9456, 4.8084], [-15.9675, 11.0373, 7.1928], [-3.9507, 12.9468, 4.7918], [-5.0536, 14.0455, 7.1805], [-14.0508, 6.9715, 7.2282], [-6.9759, 8.0267, 0.002], [-12.9469, 15.9534, 7.2054], [-8.1489, 11.0232, -0.0563], [-8.0504, 6.958, 7.1894], [-0.9392, 8.0419, -0.0052], [-6.9463, 15.96, 7.1962], [-2.0277, 11.0347, -0.0025], [-6.0213, 12.0228, 1.2003], [-6.0075, 12.0046, 3.5644], [-11.9884, 12.0156, 1.2003], [-12.0016, 12.0086, 3.6016], [-9.0194, 3.0342, 3.5654], [-8.9955, 15.0115, 5.9968], [-6.0147, 5.9868, 1.1994], [-6.003, 5.9954, 3.6018], [-2.9759, 3.0101, 3.6105], [-14.9978, 14.9975, 5.999], [-11.991, 5.989, 1.1999], [-12.0001, 6.005, 3.6083], [-12.005, 6.0028, 6.0156], [-12.0036, 6.0058, 8.4341], [-9.0264, 8.9979, 3.609], [-9.0106, 9.0103, 5.9993], [-6.003, 6.0034, 5.9992], [-5.9948, 6.0028, 8.3965], [-2.9925, 8.9788, 3.6067], [-15.0115, 8.9957, 6.0011], [-15.0373, 9.0186, 8.4326], [-12.0032, 12.0035, 5.9992], [-12.0087, 12.0017, 8.3967], [-8.9977, 9.0263, 8.3895], [-2.9858, 3.0146, 1.2003], [-6.0028, 12.0047, 5.9829], [-6.0048, 11.9999, 8.3901], [-15.0132, 14.9783, 8.3878], [-9.0161, 8.9876, 1.1996], [-8.9783, 14.9959, 8.3914], [-2.9802, 8.9826, 1.1997]]}}}, {"form": 2, "energy, eV": {"r²SCAN": 0.03, "PBEsol": 0.01, "RPBE": 0.01}, "in r²SCAN": {"parts": ["Cu vacancy", "Al on Cu's site"], "the parts' distances from each other, from an antisite's lattice site": [2.4], "its vibrations' entropy over form 1's, with thermal expansion, in k": 0.2, "its share of these defects at 300 °C": 0.14}}, {"form": 3, "energy, eV": {"r²SCAN": 0.04, "PBEsol": 0.04, "RPBE": 0.03}, "in r²SCAN": {"parts": ["Cu vacancy", "Al on Cu's site"], "the parts' distances from each other, from an antisite's lattice site": [4.88], "its vibrations' entropy over form 1's, with thermal expansion, in k": 0.1, "its share of these defects at 300 °C": 0.41}}, {"form": 4, "energy, eV": {"r²SCAN": 0.08, "PBEsol": 0.08, "RPBE": 0.07}, "in r²SCAN": {"parts": ["Cu vacancy", "Al on Cu's site"], "the parts' distances from each other, from an antisite's lattice site": [4.8]}}, {"form": 5, "energy, eV": {"r²SCAN": 0.52, "PBEsol": 0.66, "RPBE": 0.51}, "in r²SCAN": {"parts": ["Al vacancy", "Al on Cu's site", "Al on Cu's site"], "the parts' distances from each other, from an antisite's lattice site": [2.56, 2.56, 4.88]}}, {"form": 6, "energy, eV": {"r²SCAN": 0.86, "PBEsol": 1.0, "RPBE": 0.78}, "in r²SCAN": {"parts": ["Al vacancy", "Al on Cu's site", "Al on Cu's site"], "the parts' distances from each other, from an antisite's lattice site": [2.56, 4.25, 4.88]}}, {"form": 7, "energy, eV": {"r²SCAN": 0.89, "PBEsol": 1.01, "RPBE": 0.82}, "in r²SCAN": {"parts": ["Al vacancy", "Al on Cu's site", "Al on Cu's site"], "the parts' distances from each other, from an antisite's lattice site": [2.56, 2.56, 2.4]}}, {"form": 8, "energy, eV": {"r²SCAN": 0.93, "PBEsol": 0.91, "RPBE": 0.76}, "in r²SCAN": {"parts": ["Cu vacancy", "Al on Cu's site", "Al on Cu's site", "Cu on Al's site"], "the parts' distances from each other, from an antisite's lattice site": [4.24, 2.4, 2.56, 4.88, 2.56, 2.56]}}, {"form": 9, "energy, eV": {"r²SCAN": 1.16, "PBEsol": 1.21, "RPBE": 1.04}, "in r²SCAN": {"parts": ["Al vacancy", "Al on Cu's site", "Al on Cu's site", "Al on Cu's site", "Cu on Al's site"], "the parts' distances from each other, from an antisite's lattice site": [2.56, 2.56, 2.56, 2.85, 4.88, 4.24, 2.56, 2.4, 4.25, 2.56], "other atoms far off any site, with that distance": [["Al", 0.69], ["Cu", 0.66], ["Al", 0.65]]}}, {"form": 10, "energy, eV": {"r²SCAN": 1.27, "PBEsol": 1.27, "RPBE": 1.04}, "in r²SCAN": {"parts": ["Cu vacancy", "Al on Cu's site", "Al on Cu's site", "Cu on Al's site"], "the parts' distances from each other, from an antisite's lattice site": [4.24, 2.4, 2.56, 4.88, 2.56, 4.25]}}, {"form": 11, "energy, eV": {"r²SCAN": 1.28, "PBEsol": 1.26, "RPBE": 1.07}, "in r²SCAN": {"parts": ["Cu vacancy", "Al on Cu's site", "Al on Cu's site", "Cu on Al's site"], "the parts' distances from each other, from an antisite's lattice site": [4.24, 4.88, 2.56, 2.4, 2.56, 4.25]}}, {"form": 12, "energy, eV": {"r²SCAN": 1.29, "PBEsol": 1.28, "RPBE": 1.08}, "in r²SCAN": {"parts": ["Cu vacancy", "Al on Cu's site", "Al on Cu's site", "Cu on Al's site"], "the parts' distances from each other, from an antisite's lattice site": [4.24, 4.88, 2.56, 2.4, 2.56, 2.56]}}], "hops, with energies likewise": [{"hop": 1, "from form": 3, "to form": 5, "moves": ["Al goes 2.13 Å, from Al's site to Cu's site"], "saddle, eV": {"r²SCAN": 0.71, "PBEsol": 0.73, "RPBE": 0.62}, "r²SCAN Vineyard prefactor from form 1, THz": 1.7}, {"hop": 2, "from form": 3, "to form": 1, "moves": ["Cu goes 2.32 Å along about ⟨001⟩, from Cu's site to Cu's site"], "saddle, eV": {"r²SCAN": 0.94, "PBEsol": 0.89, "RPBE": 0.75}, "r²SCAN Vineyard prefactor from form 1, THz": 26.0}, {"hop": 3, "from form": 6, "to form": 3, "moves": ["Al goes 2.35 Å, from Cu's site to Al's site"], "saddle, eV": {"r²SCAN": 1.06, "PBEsol": 1.08, "RPBE": 0.91}}, {"hop": 4, "from form": 7, "to form": 2, "moves": ["Al goes 2.61 Å, from Cu's site to Al's site"], "saddle, eV": {"r²SCAN": 1.16, "PBEsol": 1.18, "RPBE": 1.0}}, {"hop": 5, "from form": 8, "to form": 5, "moves": ["Cu goes 2.76 Å, from Al's site to Cu's site"], "saddle, eV": {"r²SCAN": 1.3, "PBEsol": 1.32, "RPBE": 1.08}}, {"hop": 6, "from form": 11, "to form": 9, "moves": ["Al goes 1.65 Å, from Al's site to Cu's site"], "saddle, eV": {"r²SCAN": 1.31, "PBEsol": 1.27, "RPBE": 1.11}}, {"hop": 7, "from form": 10, "to form": 6, "moves": ["Cu goes 2.31 Å, from Al's site to Cu's site"], "saddle, eV": {"r²SCAN": 1.38, "PBEsol": 1.4, "RPBE": 1.16}, "r²SCAN Vineyard prefactor from form 1, THz": 4.4}, {"hop": 8, "from form": 12, "to form": 8, "moves": ["Al goes 2.37 Å along about ⟨2-12⟩, from Al's site to Cu's site", "Al goes 2.14 Å, from Cu's site to Al's site"], "saddle, eV": {"r²SCAN": 1.4, "PBEsol": 1.36, "RPBE": 1.17}}, {"hop": 9, "from form": 9, "to form": 10, "moves": ["Al goes 2.12 Å, from Cu's site to Al's site"], "saddle, eV": {"r²SCAN": 1.42, "PBEsol": 1.39, "RPBE": 1.17}, "r²SCAN Vineyard prefactor from form 1, THz": 12.0}, {"hop": 10, "from form": 11, "to form": 2, "moves": ["Cu goes 2.43 Å, from Al's site to Cu's site", "Al goes 2.32 Å, from Cu's site to Al's site"], "saddle, eV": {"r²SCAN": 1.55, "PBEsol": 1.52, "RPBE": 1.29}, "r²SCAN Vineyard prefactor from form 1, THz": 7.8}, {"hop": 11, "from form": 12, "to form": 7, "moves": ["Cu goes 2.31 Å, from Al's site to Cu's site"], "saddle, eV": {"r²SCAN": 1.58, "PBEsol": 1.6, "RPBE": 1.33}, "r²SCAN Vineyard prefactor from form 1, THz": 4.1}], "directions": {"in the basal plane": {"the hops in one period of r²SCAN's route, each in some orientation and sense": [10, 10, 6, 9, 7, 3, 1, 1, 2, 2, 3, 7, 9, 6], "limiting hop": {"r²SCAN": 10, "PBEsol": 10, "RPBE": 10}, "migration barrier, eV": {"r²SCAN": 1.55, "PBEsol": 1.52, "RPBE": 1.29, "spread": "0.25 eV, or 17% of their mean size"}, "activation energy, with its formation, eV": {"r²SCAN": 3.0, "PBEsol": 2.98, "RPBE": 2.59, "spread": "0.41 eV, or 14% of their mean size"}, "r²SCAN migration volume": 6.1, "rates": {"r²SCAN unstable mode, i THz": 2.1, "r²SCAN Vineyard prefactor from form 1, in the fixed cell, THz": 7.8, "prefactor with thermal expansion, as used, THz": 90.0, "log10 of the passages over one such saddle each way, per second, over the number of defects in the lowest form": {"100 °C": {"r²SCAN": -6.9, "PBEsol": -6.6, "RPBE": -3.5, "spread": 3.4}, "300 °C": {"r²SCAN": 0.4, "PBEsol": 0.6, "RPBE": 2.6, "spread": 2.2}, "400 °C": {"r²SCAN": 2.4, "PBEsol": 2.6, "RPBE": 4.3, "spread": 1.9}}}, "log10 of the defect's own diffusion coefficient at 300 °C, in cm²/s": {"r²SCAN": -15.3, "PBEsol": -15.2, "RPBE": -13.2}, "limiting saddle, in r²SCAN": {"moving atoms": [{"element": "Cu", "off the straight line": 0.27, "neighbours": {"Cu": "1 at 2.40, 1 at 2.95", "Al": "1 at 2.43, 1 at 2.46, 1 at 2.59, 1 at 2.60, 1 at 2.68"}}, {"element": "Al", "off the straight line": 0.1, "neighbours": {"Cu": "1 at 2.33, 1 at 2.60", "Al": "1 at 2.61, 3 at 2.64, 1 at 2.67, 1 at 2.95, 1 at 3.00, 1 at 3.13"}}], "structure": {"elements, in order": "Al65Cu30", "positions": [[-5.0184, 3.9907, 0.0023], [-3.8704, 11.0219, 2.4494], [-3.8379, 0.9736, -0.043], [-4.9286, 2.221, 2.3342], [-11.028, 3.966, 0.0381], [-10.0625, 10.9237, 2.4284], [-9.9981, 1.0052, -0.0262], [-11.036, 2.0704, 2.3989], [-8.0425, 6.9435, 2.4132], [-6.2827, 12.4881, 3.8001], [-6.9366, 4.0595, 2.3057], [-8.0445, 4.999, 4.7695], [-5.0088, 9.8928, -0.0189], [-3.9553, 5.069, 2.4177], [-3.9458, 6.9643, -0.002], [-5.046, 8.0951, 2.3977], [-2.0324, 6.9595, 2.4182], [-12.9527, 14.0593, 4.8216], [-12.9337, 3.9801, 2.4173], [-14.0361, 5.0528, 4.8279], [-11.0678, 9.9456, -0.0214], [-9.9635, 5.0259, 2.4244], [-9.9628, 6.9511, 0.0143], [-11.0629, 8.0366, 2.4278], [-11.0662, 9.9508, 4.8531], [-9.9667, 5.0509, 7.2207], [-9.9601, 6.9161, 4.844], [-11.068, 8.0483, 7.2452], [-8.3574, 12.8876, 2.2203], [-6.9649, 8.0447, 4.8293], [-7.027, 9.941, 2.5082], [-8.1245, 10.9655, 4.9302], [-5.0342, 9.9464, 4.8003], [-15.9528, 5.0618, 7.1839], [-3.9497, 6.9619, 4.8013], [-5.042, 8.029, 7.188], [-2.0314, 12.9918, 2.4109], [-12.9539, 8.044, 4.8364], [-12.9511, 9.9639, 2.4148], [-14.0161, 11.0244, 4.8203], [-14.0459, 12.9666, 7.2067], [-6.9934, 2.152, -0.0427], [-12.964, 9.9679, 7.2086], [-8.0617, 5.0747, -0.0112], [-11.0405, 3.9683, 4.8275], [-9.9083, 11.105, 7.2183], [-9.9129, 13.0229, 4.792], [-11.0504, 14.0698, 7.1925], [-7.964, 13.0309, 7.0537], [-0.9131, 2.0562, -0.0011], [-6.928, 9.9182, 7.2382], [-2.0382, 5.082, -0.0047], [-5.2097, 3.8363, 4.781], [-15.9317, 11.0378, 7.2143], [-3.8674, 12.9473, 4.8406], [-5.0645, 14.0269, 7.202], [-14.041, 6.9681, 7.2256], [-6.9676, 8.0704, -0.0035], [-12.9651, 15.9594, 7.2279], [-8.1551, 11.0405, -0.032], [-8.0417, 6.9372, 7.21], [-0.9523, 8.0337, 0.0046], [-6.9626, 15.9338, 7.1857], [-2.0265, 11.0194, -0.0014], [-5.9978, 12.0368, 1.2483], [-12.016, 12.001, 1.2009], [-11.9881, 12.0331, 3.6157], [-7.866, 2.5461, 3.97], [-9.0577, 15.0514, 5.9892], [-5.9865, 6.0552, 1.1905], [-5.982, 6.0363, 3.6012], [-2.977, 3.0365, 3.6211], [-15.0458, 15.0218, 6.0037], [-12.0033, 6.0141, 1.216], [-11.9921, 6.001, 3.6281], [-12.0181, 6.0054, 6.0383], [-11.9989, 6.0055, 8.4582], [-9.032, 8.9544, 3.6413], [-9.0276, 8.9598, 6.0442], [-6.0009, 5.9732, 5.9899], [-6.0019, 5.9848, 8.3926], [-2.9827, 8.9926, 3.6121], [-14.9969, 8.9908, 6.0082], [-15.0259, 9.0225, 8.407], [-8.9943, 3.0433, 1.2869], [-11.9831, 12.0129, 6.0107], [-11.9935, 12.0177, 8.3987], [-8.9875, 9.0305, 8.4133], [-2.9331, 3.0427, 1.1962], [-5.94, 11.9142, 6.0349], [-6.0007, 11.9955, 8.4139], [-15.0237, 14.9914, 8.4013], [-9.0156, 8.984, 1.2141], [-8.9779, 14.9863, 8.3877], [-2.9806, 8.9892, 1.2003]]}}}, "along c": {"the hops in one period of r²SCAN's route, each in some orientation and sense": [2, 2, 1, 1, 2, 2, 1, 1], "limiting hop": {"r²SCAN": 2, "PBEsol": 2, "RPBE": 2}, "migration barrier, eV": {"r²SCAN": 0.94, "PBEsol": 0.89, "RPBE": 0.75, "spread": "0.19 eV, or 22% of their mean size"}, "activation energy, with its formation, eV": {"r²SCAN": 2.4, "PBEsol": 2.34, "RPBE": 2.05, "spread": "0.35 eV, or 15% of their mean size"}, "r²SCAN migration volume": 1.5, "rates": {"r²SCAN unstable mode, i THz": 3.3, "r²SCAN Vineyard prefactor from form 1, in the fixed cell, THz": 26.0, "prefactor with thermal expansion, as used, THz": 49.0, "log10 of the passages over one such saddle each way, per second, over the number of defects in the lowest form": {"100 °C": {"r²SCAN": 0.9, "PBEsol": 1.7, "RPBE": 3.5, "spread": 2.6}, "300 °C": {"r²SCAN": 5.4, "PBEsol": 5.9, "RPBE": 7.1, "spread": 1.7}, "400 °C": {"r²SCAN": 6.6, "PBEsol": 7.0, "RPBE": 8.0, "spread": 1.4}}}, "log10 of the defect's own diffusion coefficient at 300 °C, in cm²/s": {"r²SCAN": -10.6, "PBEsol": -10.2, "RPBE": -9.0}, "limiting saddle, in r²SCAN": {"moving atoms": [{"element": "Cu", "off the straight line": 0.03, "neighbours": {"Al": "3 at 2.41, 1 at 2.43"}}], "structure": {"elements, in order": "Al65Cu30", "positions": [[-5.0793, 3.926, -0.0061], [-3.8521, 11.0199, 2.447], [-3.8444, 0.9766, -0.062], [-4.9333, 2.0736, 2.4506], [-10.954, 3.9555, 0.1141], [-10.0489, 10.9543, 2.402], [-9.9763, 1.0716, 0.0836], [-11.1981, 2.0298, 2.4071], [-7.9832, 7.0147, 2.4031], [-7.0459, 14.0615, 4.6794], [-6.7714, 3.9755, 2.3991], [-8.0628, 4.9479, 4.6767], [-5.0051, 9.8681, -0.0612], [-3.9555, 5.0371, 2.4004], [-3.9592, 6.9609, -0.0173], [-5.0366, 8.0571, 2.397], [-2.0533, 6.9518, 2.4015], [-12.9142, 14.0739, 4.8131], [-12.9906, 4.01, 2.4029], [-14.0502, 5.0577, 4.8305], [-11.0644, 9.9486, -0.0294], [-9.9658, 5.2511, 2.3994], [-9.948, 6.9289, -0.0132], [-11.051, 8.0457, 2.4042], [-11.0714, 9.9433, 4.8288], [-9.9595, 5.018, 7.161], [-9.9418, 6.9268, 4.8215], [-11.0832, 8.0597, 7.217], [-8.1658, 12.7973, 2.452], [-6.9552, 8.0596, 4.8228], [-7.0123, 9.8871, 2.4459], [-8.0696, 11.0728, 4.8065], [-5.0463, 9.9608, 4.7971], [-15.942, 5.0758, 7.1865], [-3.9548, 6.952, 4.8105], [-5.0381, 8.0447, 7.2203], [-2.0284, 12.9903, 2.3998], [-12.9662, 8.0394, 4.8279], [-12.9593, 9.9478, 2.4031], [-14.0485, 11.0329, 4.821], [-14.0668, 12.9228, 7.1996], [-7.1692, 2.1563, 0.1484], [-12.995, 9.9602, 7.2399], [-8.0658, 4.964, 0.1079], [-10.9394, 3.9493, 4.6906], [-9.9433, 11.0865, 7.1974], [-9.9563, 13.0414, 4.7263], [-11.0142, 14.0413, 7.1562], [-8.0331, 12.9866, 7.1424], [-0.9191, 2.0685, -0.0124], [-6.9337, 9.9515, 7.1888], [-2.0505, 5.0661, -0.0187], [-5.0611, 3.9364, 4.8102], [-15.979, 11.0257, 7.2174], [-3.942, 12.9464, 4.8154], [-5.0735, 14.0597, 7.182], [-14.0334, 6.9907, 7.263], [-6.9638, 8.0474, -0.0166], [-12.9258, 15.944, 7.2109], [-8.1672, 11.0606, -0.042], [-8.0596, 6.9352, 7.187], [-0.9537, 8.043, -0.0187], [-6.9757, 15.9648, 7.1471], [-2.0274, 11.0212, -0.0185], [-5.9863, 12.0085, 1.1849], [-5.9925, 12.0007, 3.5714], [-12.0146, 11.9912, 1.1883], [-12.0177, 11.9886, 3.613], [-8.9956, 15.0065, 5.9262], [-5.9873, 6.0199, 1.1885], [-5.9894, 6.0203, 3.6077], [-2.9644, 3.0134, 3.6218], [-14.9938, 15.0012, 6.0066], [-12.0206, 6.0151, 1.1901], [-12.0182, 6.0128, 3.6158], [-12.0073, 5.992, 6.014], [-11.99, 6.0021, 8.4274], [-9.0295, 8.9913, 3.6212], [-9.0123, 9.0043, 6.0065], [-6.012, 6.0051, 5.9939], [-5.9944, 5.9976, 8.3884], [-2.9947, 8.9792, 3.6106], [-15.0125, 8.995, 6.0105], [-15.0409, 9.0231, 8.4405], [-8.9961, 3.0477, 2.3994], [-12.0014, 11.9961, 6.0055], [-12.0143, 12.0046, 8.3979], [-8.9979, 9.0288, 8.3878], [-2.9802, 3.019, 1.1876], [-5.998, 12.0116, 5.9861], [-6.0084, 11.9966, 8.3899], [-15.0116, 14.9864, 8.3875], [-9.0172, 8.9901, 1.1875], [-8.9768, 14.9936, 8.3717], [-2.988, 8.9909, 1.1947]]}}}}, "for reference, copper's vacancy, calculated alike": {"migration barrier, eV": {"r²SCAN": 0.81, "PBEsol": 0.82, "RPBE": 0.69}, "activation energy, with its formation, eV": {"r²SCAN": 1.96, "PBEsol": 2.07, "RPBE": 1.68}}, "run_times": ["r²SCAN relaxation of the crystal, and its stresses in each functional, in our DFT code (6 atoms): 61 s on 16 vCPUs (AMD EPYC).", "r²SCAN relaxation in our DFT code (96 atoms): 8 s on 16 vCPUs (AMD EPYC).", "r²SCAN single point, with a search for lower electronic states, in our DFT code, 24 runs (95 to 96 atoms): 17 to 33 s each on one H200.", "PBEsol single point, with a search for lower electronic states, in our DFT code, 24 runs (95 to 96 atoms): 11 to 25 s each on one H200.", "RPBE single point, with a search for lower electronic states, in our DFT code, 24 runs (95 to 96 atoms): 11 to 19 s each on one H200.", "r²SCAN vibrations in our DFT code, 6 runs (95 to 96 atoms): 11 to 379 s each on one H200.", "search for forms and paths on a learned potential (95 atoms): 1,598 s on 16 vCPUs (Intel Xeon).", "r²SCAN single points on proposed structures in our DFT code, 3 runs (95 atoms): 11 to 14 s each on one H200.", "r²SCAN single points on proposed structures in our DFT code, 6 runs (95 atoms): 68 to 96 s each on 16 vCPUs (AMD EPYC).", "r²SCAN relaxation in our DFT code, 12 runs (95 atoms): 7 to 13 s each on one H200.", "r²SCAN climbing-image elastic band in our DFT code, 11 runs (95 atoms): 13 to 21 s each on one H200."]}